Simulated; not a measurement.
{"series": "Local modes of B_Mg–Sc_Mg in rock-salt MgO, by charge", "what_changes": "the charge", "about": "These values are gathered from the members' own records, and the series may have further members that aren't given here. A pair of members is compared in the methods that have both. The methods disagree on it if two put it in opposite orders, each by more than any stated margin, and it's otherwise too close to tell if one is within that margin. Signs are counted likewise. A percentage is null where the mean size is within the margin. Agreement between methods doesn't show that they're right.", "quantities": [{"quantity": "the harmonic wavenumber of the highest local vibrational mode of the defect's light atoms and their neighbours, in cm⁻¹", "methods_and_checks": ["Plane-wave PAW DFT in VASP, by finite displacements, in cells of 64 to 224 sites. Each method relaxes the defect itself, on one fixed lattice. A mode counts as local only outside the host's phonon bands, so a defect with none may still vibrate faster than one whose mode lies in a gap between them. Another method's value is for the mode that is highest in r²SCAN, though it may not be that method's own highest. It's r²SCAN's value times their ratio, which may be from a smaller cell or fewer k-points. A small v is a vacancy. For modes of heavier atoms, r²SCAN passed a check against 45 measured lines in semiconductors, with none in an oxide. It found no mode for one. Its harmonic values of the rest were 2.0% off on average and 9% at worst, and its changes between defects in one host were 8% off, with the right sign in 269 of the 270 that were over 3%. HSE06 was about 2% off, and PBEsol and RPBE 3 to 4% too low."], "members": [{"member": "-1", "note": "In r²SCAN it lies 56% above the host's phonon bands. The light atom with the largest share is B (53%), which is nearest to O at 1.38 Å and Mg at 2.32 Å.", "r²SCAN": 1096.0, "HSE06": 1145.0, "PBEsol": 1062.0, "RPBE": 1040.0}, {"member": "0", "note": "In r²SCAN it lies 26% above the host's phonon bands. The light atom with the largest share is B (61%), which is nearest to O at 1.47 Å and O at 1.50 Å.", "r²SCAN": 885.0, "HSE06": 924.0, "PBEsol": 841.0, "RPBE": 829.0}, {"member": "+1", "note": "In r²SCAN it lies 11% above the host's phonon bands. The light atom with the largest share is B (67%), which is nearest to O at 1.54 Å and O at 1.54 Å.", "r²SCAN": 780.0, "HSE06": 800.0, "PBEsol": 709.0, "RPBE": 728.0}, {"member": "+2", "note": "In r²SCAN it lies 64% above the host's phonon bands. The light atom with the largest share is B (74%), which is nearest to O at 1.41 Å and O at 1.41 Å.", "r²SCAN": 1151.0, "HSE06": 1184.0, "PBEsol": 1139.0, "RPBE": 1129.0}], "agreement": {"margin": 10.0, "all methods": {"on_each_member's_sign": {"agree": 4, "disagree": 0}, "on_each_pair's_order": {"agree": 6, "disagree": 0}}, "HSE06 against r²SCAN": {"on_each_member's_sign": {"agree": 4, "disagree": 0}, "on_each_pair's_order": {"agree": 6, "disagree": 0}, "mean_difference": 35.2, "mean_absolute_difference_as_percent_of_the_mean_size": 3.6, "mean_absolute_difference_in_changes_between_members_as_percent_of_their_mean_size": 7.0}, "PBEsol against r²SCAN": {"on_each_member's_sign": {"agree": 4, "disagree": 0}, "on_each_pair's_order": {"agree": 6, "disagree": 0}, "mean_difference": -40.2, "mean_absolute_difference_as_percent_of_the_mean_size": 4.1, "mean_absolute_difference_in_changes_between_members_as_percent_of_their_mean_size": 14.1}, "RPBE against r²SCAN": {"on_each_member's_sign": {"agree": 4, "disagree": 0}, "on_each_pair's_order": {"agree": 6, "disagree": 0}, "mean_difference": -46.5, "mean_absolute_difference_as_percent_of_the_mean_size": 4.8, "mean_absolute_difference_in_changes_between_members_as_percent_of_their_mean_size": 8.0}}}]}